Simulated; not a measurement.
{"property": "nucleation of a metal on a surface: a small cluster, flat against heaped", "metal": "Sb", "atoms": 6, "substrate": "bare TaC(100)", "series": ["Sb clusters on bare TaC(100), by the number of atoms", "Clusters of 6 atoms on bare TaC(100), by the metal", "Clusters of 6 Sb atoms, by the substrate"], "slab": "The slab was cut from the bulk crystal, with 4 atomic layers. The lowest 2 are held at the bulk's places. Its cell has 104 atoms. ", "method": "Plane-wave PAW DFT, with a dipole correction, a 3×3 k-mesh and 0.15 eV of Gaussian smearing, from which the energies are extrapolated to none. r²SCAN+rVV10 (cutoff 450 eV) chose the structures. RPBE (420 eV) and PBEsol (420 eV) relaxed those again wherever they give a value, with no wider search. All are on r²SCAN+rVV10's lattice. In the DFT code each final energy had a search for lower electronic states with collinear spins, which doesn't try every magnetic order. There is no spin–orbit, zero-point or thermal term, and no vibrations were calculated. The free atom is in each method's lowest state, which needn't be the real atom's.", "search": "The learned potentials PET-MAD-S v1.6.0 and PET-OMat-S v1.0.0 (with D3) and a third one relaxed 510 random, grown and altered starts, and any that split or came within 4.3 Å of its periodic image was dropped. r²SCAN+rVV10 at 450 eV on a 2×2 k-mesh shifted off Γ began to relax 21 of their low structures, and went on with 6, of which 3 had the full settings. A potential also chose some of the relaxations' steps, but every structure here ends on DFT's own forces (at most 0.06 eV/Å, or 0.08 in the other relaxed methods).", "definitions": "A cluster is heaped if an atom sits on top of others, or stands over 1.2 Å above one and clearly further from the slab, so an upright one counts. Any other is called flat, and can be tilted, puckered or even three-dimensional. Either may be a saddle. One under which a bond of the slab has parted counts apart, as reacted. Reactions, alloying and defects weren't searched for. But for their difference, the energies are of the lower of flat and heaped, and a positive binding is a gain.", "known_errors": "This method missed our own marks against measurements. In r²SCAN+rVV10, dimers' binding on metals had a median error of 47% (0.09 eV; always guessing the measured median gives 34%), too strong in 6 of 14, with the right sign in 10 of 11 changes over 0.1 eV. Lone atoms' binding, nearly all on metals, had a median error of 26% (0.53 eV; always guessing the measured median gives 15%), too strong in 21 of 26, with the right sign in 48 of 62 changes over 0.1 eV. Whether the flat cluster of six is the lower gave the observed wetting in 50 of 59 pairs, and wrongly said 'wets' in 9 and 'does not wet' in 0, while guessing that metals alone are wetted gets 50. No nitride, silica or passivated face was among these. A search of twice the effort from another seed, on 25 random pairs of this sort, ended over 0.1 eV lower for 8 of 129 structures and as much higher for 1 (by at most 1.2 eV, or 11% of that one's binding against free atoms). It found 6 forms that the first hadn't, and missed 3. With a denser mesh (and a metal one layer thicker) or a wider sheet, the binding per atom of 12 clusters of four against free atoms moved by at most 0.09 eV (2%). Heaped less flat moved by at most 0.11 eV (10% of its mean size), but for one case whose new search missed the lowest heap, by 2.0 eV.", "energies_eV": {"heaped less flat, for the whole cluster (positive if flat is lower)": {"r²SCAN+rVV10": 0.68, "RPBE": 0.27, "PBEsol": 0.87}, "binding per atom, against lone adatoms": {"r²SCAN+rVV10": -0.27, "RPBE": -0.19, "PBEsol": -0.27}, "binding of the last atom, against a lone adatom": {"r²SCAN+rVV10": -0.27, "RPBE": -0.29, "PBEsol": -0.21}, "binding per atom, against free atoms": {"r²SCAN+rVV10": 3.1, "RPBE": 2.43, "PBEsol": 3.33}, "binding against two clusters, of 4 and 2 atoms": {"r²SCAN+rVV10": 0.61, "RPBE": 0.27}, "binding against two clusters, of 3 and 3 atoms": {"r²SCAN+rVV10": 0.16, "RPBE": 0.44, "PBEsol": -0.29}}, "agreement_on_the_sign": {"heaped less flat, for the whole cluster (positive if flat is lower)": "all 3 methods agree", "binding per atom, against lone adatoms": "all 3 methods agree"}, "structures_in_r²SCAN+rVV10": {"surface_cell_ang": [[11.35, 0.0], [0.0, 11.35]], "flat": {"shape": "planar", "raised_atoms": 0, "distances_between_neighbours_ang": [2.84, 2.85, 2.87, 2.87, 3.46, 3.5], "each_atom's_nearest_in_the_slab_ang": ["Ta 3.01, Ta 3.06, C 3.22, C 3.39", "Ta 2.97, Ta 3.05, C 3.21, C 3.31", "Ta 3.01, Ta 3.07, C 3.25, C 3.34", "C 2.19", "Ta 3.01, Ta 3.01, C 3.25, C 3.26", "C 2.19"], "heights_over_the_clean_slab's_highest_atom_but_H_ang": [2.75, 2.68, 2.78, 2.04, 2.7, 2.04], "largest_move_of_a_slab_atom_but_H_ang": 0.64, "bader_charge_e": -0.84, "atoms'_Hirshfeld_moments_muB": [0.0, 0.0, 0.0, 0.0, 0.0, 0.0], "moment_of_the_cell_muB": 0.0, "work_function_eV": 4.24, "binding_within_the_cluster_lifted_off_and_frozen_eV": 7.73, "binding_of_that_frozen_cluster_to_the_slab_eV": 10.87, "distance_to_its_periodic_image_ang": 4.4, "atoms_from_its_middle_ang": ["Sb 0.20 -1.94 0.25", "Sb 2.95 -1.22 0.18", "Sb -0.51 0.84 0.28", "Sb -3.01 -3.16 -0.46", "Sb 2.27 1.54 0.20", "Sb -1.90 3.93 -0.46"], "nearest_slab_atoms_ang": ["C -1.92 3.80 -2.64", "C -2.79 -3.18 -2.64", "Ta 3.75 -1.86 -2.60", "Ta -2.36 6.01 -2.58", "Ta -0.54 -2.73 -2.56", "Ta 1.15 -0.14 -2.03", "Ta 2.88 2.47 -2.60", "Ta -5.05 -3.63 -2.63", "Ta -1.45 1.57 -2.55", "Ta -3.27 -0.97 -2.63", "Ta 0.31 4.27 -2.62", "Ta -4.15 3.35 -2.63", "C 3.33 0.31 -2.62", "C 1.59 -2.32 -2.63", "C -1.04 -0.58 -2.60", "C 0.69 2.05 -2.60"]}, "heaped": {"shape": "three-dimensional", "raised_atoms": 1, "distances_between_neighbours_ang": [2.8, 2.8, 2.82, 2.82, 2.83, 2.88], "each_atom's_nearest_in_the_slab_ang": ["C 4.09", "Ta 2.95", "C 2.72, Ta 2.95, Ta 2.98", "Ta 2.93, C 3.33", "Ta 2.97, C 3.42", "Ta 2.98"], "heights_over_the_clean_slab's_highest_atom_but_H_ang": [4.03, 2.85, 2.38, 2.78, 2.85, 2.89], "largest_move_of_a_slab_atom_but_H_ang": 0.12, "bader_charge_e": -0.97, "atoms'_Hirshfeld_moments_muB": [0.0, 0.0, 0.0, 0.0, 0.0, 0.0], "moment_of_the_cell_muB": 0.0, "work_function_eV": 4.84, "binding_within_the_cluster_lifted_off_and_frozen_eV": 10.8, "binding_of_that_frozen_cluster_to_the_slab_eV": 7.12, "distance_to_its_periodic_image_ang": 5.8, "atoms_from_its_middle_ang": ["Sb -0.73 -1.19 1.07", "Sb -1.85 1.11 -0.12", "Sb -2.13 -3.10 -0.58", "Sb 1.80 -1.24 -0.19", "Sb 0.27 2.95 -0.11", "Sb 2.64 1.46 -0.07"], "nearest_slab_atoms_ang": ["C -2.79 -4.01 -3.06", "Ta 1.18 -0.90 -3.03", "Ta -1.43 0.85 -3.02", "Ta -0.55 -3.54 -3.03", "Ta 0.31 3.47 -3.04", "Ta 2.93 1.71 -3.02", "Ta -3.20 -1.78 -3.03", "C -0.99 -1.32 -3.01", "C 3.38 -0.49 -3.02", "C 1.61 -3.13 -3.00"]}}, "lone_adatom": {"binding_against_the_free_atom_eV": {"r²SCAN+rVV10": 3.37, "RPBE": 2.62, "PBEsol": 3.6}, "in_r²SCAN+rVV10": {"each_atom's_nearest_in_the_slab_ang": ["C 2.16"], "heights_over_the_clean_slab's_highest_atom_but_H_ang": [2.01], "largest_move_of_a_slab_atom_but_H_ang": 0.15, "bader_charge_e": -0.14, "atoms'_Hirshfeld_moments_muB": [0.0], "moment_of_the_cell_muB": 0.0, "work_function_eV": 3.81}}, "free_atom's_unpaired_electrons": {"r²SCAN+rVV10": 3.0, "RPBE": 3.0, "PBEsol": 3.0}, "clean_slab_in_r²SCAN+rVV10": {"work_function_eV": 3.57}, "other_runs": "Those of the lone adatom, the clean slab and the other references are in this pair's record of two atoms, and each smaller cluster's in its own.", "run_times": ["relaxations with a learned potential, and not DFT, 5 runs (110 atoms): 1 to 23 s each on one shared H100.", "search for a cluster's structures on the learned potential PET-MAD-S v1.6.0 (110 atoms): 666 s on 8 vCPUs (AMD EPYC).", "search for a cluster's structures on the learned potential PET-OMat-S v1.0.0 (110 atoms): 268 s on 8 vCPUs (Intel Xeon).", "r²SCAN+rVV10 points of a first look at a cluster, in the DFT code, 7 runs (110 atoms): 12 to 14 s each on one H100.", "r²SCAN+rVV10 points of a first look at a cluster (first steps chosen on PET-OMat-S v1.0.0, corrected to them), in the DFT code, 7 runs (110 atoms): 17 to 22 s each on one H100.", "r²SCAN+rVV10 points of a first look at a cluster (first steps chosen on PET-MAD-S v1.6.0, corrected to them), in the DFT code, 7 runs (110 atoms): 20 to 34 s each on one H100.", "r²SCAN+rVV10 points that relax a cluster (first steps chosen on PET-MAD-S v1.6.0, corrected to them), in the DFT code, 3 runs (110 atoms): 27 to 31 s each on one H100.", "r²SCAN+rVV10 points that relax a cluster (first steps chosen on PET-OMat-S v1.0.0, corrected to them), in the DFT code (110 atoms): 15 s on one H100.", "r²SCAN+rVV10 points that relax a cluster, with the search for lower states (first steps chosen on PET-MAD-S v1.6.0, corrected to them), in the DFT code, 2 runs (110 atoms): 59 to 60 s each on one H100.", "r²SCAN+rVV10 points that relax a cluster, with the search for lower states, in the DFT code (110 atoms): 122 s on one H100.", "RPBE points that relax a cluster, with the search for lower states (first steps chosen on PET-MAD-S v1.6.0, corrected to them), in the DFT code (110 atoms): 51 s on one H100.", "PBEsol points that relax a cluster, with the search for lower states (first steps chosen on PET-MAD-S v1.6.0, corrected to them), in the DFT code (110 atoms): 46 s on one H100.", "r²SCAN+rVV10 single points of a cluster lifted off its slab, with the search for lower states, in the DFT code, 2 runs (6 atoms): 12 to 13 s each on one H100.", "RPBE points that relax a cluster, with the search for lower states, in the DFT code (110 atoms): 44 s on one H100.", "PBEsol points that relax a cluster, with the search for lower states, in the DFT code (110 atoms): 42 s on one H100."]}